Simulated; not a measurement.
{"subject": "Diffusion of Ag along the coincidence interface of Cu(111) with N-terminated WC-type TaN(0001)", "series": ["Solutes and the host's own atoms diffusing along the coincidence interface of Cu(111) with N-terminated WC-type TaN(0001), in which the moving element changes", "Diffusion of Ag along interfaces of Cu (fcc), in which the liner or cap changes"], "method": "Plane-wave PAW r²SCAN, at a cutoff of 510 eV, with no spin–orbit coupling, zero-point energy, tunnelling or entropy. The periodic cell has 147 sites and one defect, 8.8 Å from its images. Its size is fixed, as are the atoms at its second interface, 14.0 Å away through the Cu and 9.9 Å on the other side. The perfect crystal's cell has 108 sites, and meshes that are about as dense. A learned potential proposed the defect's forms and the hops between them, some of several atoms at once, from 4.5 Å into the Cu, where heights are negative, to 1.0 Å beyond the interface. The guest wasn't tried on the sites of the TaN or inside that, where it may lie lower. An optimiser of ours then relaxed on r²SCAN's forces the forms that might be lowest, and the forms and saddles of the lowest routes, aiming at 0.03 eV/Å, on 6 k-points and with a Gaussian smearing of 0.25 eV. Those runs had no spin. Hops in which atoms pass from site to site in a ring round the cell were left out. Each relaxed hop was traced from end to end, in steps that move no atom by more than about 1 Å, so a short one may have no points but its ends and its top. No frequencies were calculated. Each energy is a single point on 35 k-points, with a search for lower electronic states, extrapolated from a smearing of 0.15 eV. There the program solves a few k-points and interpolates to the rest, and the search's trials take a coarser mesh. The other methods are such single points on r²SCAN's deciding structures, on 35 k-points, scaled to their own volume of Cu: PBEsol (480 eV, lengths × 0.9964) and RPBE (480 eV, lengths × 1.0269). Lengths, charges and moments are r²SCAN's. A route is a chain of hops that carries Ag on without end, at least partly along the named direction, and its migration barrier is its highest point over that defect's lowest form. A guest and its vacancy or extra atom travel together, within about half the cell's width, so routes on which they part are left out. Each activation energy counts from the lowest state in its own cell, so where the interface binds the mover it can have a higher one than the crystal and still carry more. An activation energy adds the cost of forming that defect from the lowest state of Ag in the same cell, with the host's atoms taken from or given to the perfect crystal.", "known_errors": "In random cases without a gap, a second search, twice as hard and on another potential, changed the easiest direction's value by 0.03 eV on average (2% of the mean value), and by over 0.1 eV in 4 of 32, and the other direction's by 0.02 eV on average (1% of the mean value), and by over 0.1 eV in 3 of 32. In tests, mostly of metals' grain boundaries, a new search in a cell of about twice the area changed the easiest direction's value by 0.15 eV on average (8% of the mean value), and by over 0.1 eV in 7 of 12, and the other direction's by 0.13 eV on average (6% of the mean value), and by over 0.1 eV in 3 of 11. One ordered boundary or interface at 0 K isn't a real one, which is more disordered and has many routes.", "lab_check": "This sort missed its lab check, of activation energies along wires' interfaces. Differences between liners or caps were off by 0.39 eV, or 128% of their measured size. Real liners and caps are often amorphous, and ours are crystals.", "clean_interface": {"method": "r²SCAN", "surface_cells_of_wire_and_partner": [4, 3], "angle_between_their_shortest_lattice_vectors_deg": 30.0, "wire_strain_percent": 0, "partner_principal_strains_percent": [-0.6, -0.6], "wire_thickness_A": 14.0, "partner_thickness_A": 9.9, "wire_atoms_in_a_full_layer": 12, "wire_atoms_added_at_the_interface": 0, "wires_outer_layers": [{"atoms": 12, "spacing_from_the_partners_first_layer_A": 1.65}], "pairs_across_the_interface": {"Cu-N": {"shortest_A": 1.88, "within_2.44_A": {"pairs_per_nm2": 31.6, "mean_A": 2.1}}, "Cu-Ta": {"shortest_A": 2.92, "within_3.62_A": {"pairs_per_nm2": 40.6, "mean_A": 3.34}}}, "work_of_parting_one_layer_within_the_wire_J_m2": 3.32, "found_by": "learned potentials' searches over translations and the number of the wire's atoms, with the lowest forms relaxed in r²SCAN. The orientation and termination were chosen, and the interface was kept sharp."}, "in_the_perfect_crystal": [{"defect": "Ag on a site", "searched": {"PET-MAD": {"starts": 5, "forms": 1}, "r²SCAN": {"forms": 1}}, "forms": [{"form": "A", "Ag": {"neighbours_A": {"Cu": [2.59, 2.59, 2.59, 2.59, 2.59, 2.59, 2.59, 2.59, 2.59, 2.59, 2.59, 2.6]}, "next_atom_beyond_those_A": 3.57, "Voronoi_volume_A3": 12.3, "from_the_nearest_Cu_site_A": 0.0, "Bader_charge_e": -0.17}, "over_the_lowest_form_eV": {"r²SCAN": 0.0}}], "lowest_form_over_the_lowest_state_of_Ag_here_eV": {"r²SCAN": 0.0, "PBEsol": 0.0, "RPBE": 0.0}}, {"defect": "Ag in place of Cu, with one Cu vacancy", "searched": {"PET-MAD": {"starts": 20, "forms": 6, "paths": 13}, "r²SCAN": {"forms": 2, "paths": 2, "further_tops_looked_at": 1}}, "forms": [{"form": "A", "Ag": {"neighbours_A": {"Cu": [2.55, 2.55, 2.55, 2.55, 2.59, 2.59, 2.63, 2.64, 2.64, 2.64, 2.69]}, "next_atom_beyond_those_A": 3.43, "Voronoi_volume_A3": 13.5, "from_the_nearest_Cu_site_A": 0.14, "Bader_charge_e": -0.15}, "emptiest_Cu_site_before_it_was_emptied": {"neighbours_A": {"Cu": [2.53, 2.53, 2.53, 2.53, 2.53, 2.53, 2.53, 2.53, 2.53, 2.53, 2.53, 2.53]}, "next_atom_beyond_those_A": 3.58, "Voronoi_volume_A3": 11.4}, "nearest_atom_to_that_site_now_A": 2.38, "Ag_to_that_A": 2.38, "over_the_lowest_form_eV": {"r²SCAN": 0.0}}, {"form": "B", "Ag": {"neighbours_A": {"Cu": [2.58, 2.59, 2.59, 2.59, 2.59, 2.59, 2.6, 2.6, 2.6, 2.6, 2.6, 2.6]}, "next_atom_beyond_those_A": 3.56, "Voronoi_volume_A3": 12.3, "from_the_nearest_Cu_site_A": 0.02, "Bader_charge_e": -0.17}, "emptiest_Cu_site_before_it_was_emptied": {"neighbours_A": {"Cu": [2.53, 2.53, 2.53, 2.53, 2.53, 2.53, 2.53, 2.53, 2.53, 2.53, 2.53, 2.53]}, "next_atom_beyond_those_A": 3.58, "Voronoi_volume_A3": 11.4}, "nearest_atom_to_that_site_now_A": 2.45, "Ag_to_that_A": 4.36, "over_the_lowest_form_eV": {"r²SCAN": 0.15}}], "lowest_form_over_the_lowest_state_of_Ag_here_eV": {"r²SCAN": 1.0, "PBEsol": 1.11, "RPBE": 0.87}, "main_hops": [{"hop": 1, "between_forms": ["A", "A"], "atoms_that_move_A": [["Ag", 2.24]], "Ag_at_the_top": {"neighbours_A": {"Cu": [2.44, 2.44, 2.44, 2.44, 2.77, 2.77, 2.77, 2.77]}, "next_atom_beyond_those_A": 3.3, "Voronoi_volume_A3": 15.3, "Bader_charge_e": -0.05}, "top_over_its_two_ends_eV": {"r²SCAN": [0.63, 0.63]}, "top_over_the_lowest_form_eV": {"r²SCAN": 0.63}}, {"hop": 2, "between_forms": ["A", "B"], "atoms_that_move_A": [["Cu", 2.43]], "Cu_at_the_top": {"neighbours_A": {"Cu": [2.34, 2.34, 2.34, 2.34]}, "next_atom_beyond_those_A": 2.72, "Voronoi_volume_A3": 14.4, "Bader_charge_e": 0.08}, "top_over_its_two_ends_eV": {"r²SCAN": [0.8, 0.65]}, "top_over_the_lowest_form_eV": {"r²SCAN": 0.8}}], "lowest_route_in_any_direction": {"hops_in_a_repeat": 7, "repeat_A": 2.53, "highest_hop": 2, "migration_barrier_eV": {"r²SCAN": 0.8, "PBEsol": 0.81, "RPBE": 0.69}}}, {"defect": "Ag as an interstitial, or on a site beside an interstitial Cu atom", "not_calculated": "The learned potential put this defect's forms, and any routes that it found, over 1 eV above another's."}], "at_the_interface": [{"defect": "Ag on a site", "searched": {"PET-MAD": {"starts": 20, "forms": 4}, "r²SCAN": {"forms": 2}}, "forms": [{"form": "A", "Ag": {"height_A": -2.83, "neighbours_A": {"Cu": [2.58, 2.58, 2.58, 2.59, 2.59, 2.59, 2.6, 2.6, 2.6, 2.63, 2.63, 2.63]}, "next_atom_beyond_those_A": 3.45, "Voronoi_volume_A3": 12.4, "from_the_nearest_Cu_site_A": 0.01, "Bader_charge_e": -0.16}, "over_the_lowest_form_eV": {"r²SCAN": 0.0}}, {"form": "B", "Ag": {"height_A": -2.91, "neighbours_A": {"Cu": [2.5, 2.56, 2.56, 2.57, 2.58, 2.59, 2.6, 2.6, 2.61, 2.61, 2.62, 2.65]}, "next_atom_beyond_those_A": 3.53, "Voronoi_volume_A3": 12.2, "from_the_nearest_Cu_site_A": 0.02, "Bader_charge_e": -0.17}, "over_the_lowest_form_eV": {"r²SCAN": 0.09}}], "lowest_form_over_the_lowest_state_of_Ag_here_eV": {"r²SCAN": 0.0, "PBEsol": 0.0, "RPBE": 0.0}}, {"defect": "Ag in place of Cu, with one Cu vacancy", "searched": {"PET-MAD": {"starts": 96, "forms": 63, "paths": 103}, "r²SCAN": {"forms": 12, "paths": 11}}, "forms": [{"form": "A", "Ag": {"height_A": -2.73, "neighbours_A": {"Cu": [2.55, 2.55, 2.56, 2.56, 2.58, 2.6, 2.62, 2.63, 2.67, 2.67, 2.71]}, "next_atom_beyond_those_A": 3.28, "Voronoi_volume_A3": 13.6, "from_the_nearest_Cu_site_A": 0.14, "Bader_charge_e": -0.14}, "emptiest_Cu_site_before_it_was_emptied": {"height_A": -0.77, "neighbours_A": {"N": [2.13, 2.14]}, "next_atom_beyond_those_A": 2.48, "Voronoi_volume_A3": 10.9}, "nearest_atom_to_that_site_now_A": 2.16, "Ag_to_that_A": 2.39, "over_the_lowest_form_eV": {"r²SCAN": 0.0}}, {"form": "B", "Ag": {"height_A": -0.92, "neighbours_A": {"N": [2.26, 2.38], "Cu": [2.5, 2.5, 2.51, 2.54, 2.63, 2.67, 2.7, 2.72]}, "next_atom_beyond_those_A": 2.96, "Voronoi_volume_A3": 12.9, "from_the_nearest_Cu_site_A": 0.22, "Bader_charge_e": 0.17}, "emptiest_Cu_site_before_it_was_emptied": {"height_A": -0.77, "neighbours_A": {"N": [2.13, 2.14]}, "next_atom_beyond_those_A": 2.48, "Voronoi_volume_A3": 10.9}, "nearest_atom_to_that_site_now_A": 2.17, "Ag_to_that_A": 2.38, "over_the_lowest_form_eV": {"r²SCAN": 0.35}}, {"form": "C", "Ag": {"height_A": -0.93, "neighbours_A": {"N": [2.23, 2.41], "Cu": [2.5, 2.51, 2.56, 2.56, 2.59, 2.61, 2.64, 2.69]}, "next_atom_beyond_those_A": 3.09, "Voronoi_volume_A3": 12.7, "from_the_nearest_Cu_site_A": 0.23, "Bader_charge_e": 0.17}, "emptiest_Cu_site_before_it_was_emptied": {"height_A": -0.77, "neighbours_A": {"N": [2.13, 2.14]}, "next_atom_beyond_those_A": 2.48, "Voronoi_volume_A3": 10.9}, "nearest_atom_to_that_site_now_A": 2.17, "Ag_to_that_A": 2.36, "over_the_lowest_form_eV": {"r²SCAN": 0.39}}], "lowest_form_over_the_lowest_state_of_Ag_here_eV": {"r²SCAN": 0.26, "PBEsol": 0.37, "RPBE": 0.12}, "main_hops": [{"hop": 1, "between_forms": ["one that isn't listed", "one that isn't listed"], "atoms_that_move_A": [["Cu", 2.41]], "Cu_at_the_top": {"height_A": -0.86, "neighbours_A": {"N": [1.91], "Cu": [2.29, 2.34, 2.35]}, "next_atom_beyond_those_A": 2.67, "Voronoi_volume_A3": 13.5, "Bader_charge_e": 0.36}, "top_over_the_lowest_form_eV": {"r²SCAN": 0.87}}, {"hop": 2, "between_forms": ["B", "C"], "atoms_that_move_A": [["Ag", 2.21]], "Ag_at_the_top": {"height_A": -0.98, "neighbours_A": {"N": [2.1, 2.75], "Cu": [2.39, 2.39, 2.47, 2.64, 2.68]}, "next_atom_beyond_those_A": 3.13, "Voronoi_volume_A3": 14.4, "Bader_charge_e": 0.21}, "top_over_its_two_ends_eV": {"r²SCAN": [0.53, 0.48]}, "top_over_the_lowest_form_eV": {"r²SCAN": 0.87}}, {"hop": 3, "between_forms": ["one that isn't listed", "one that isn't listed"], "atoms_that_move_A": [["Cu", 2.4]], "Cu_at_the_top": {"height_A": -0.86, "neighbours_A": {"N": [1.91], "Cu": [2.29, 2.34, 2.36]}, "next_atom_beyond_those_A": 2.64, "Voronoi_volume_A3": 13.5, "Bader_charge_e": 0.37}, "top_over_the_lowest_form_eV": {"r²SCAN": 0.89}}, {"hop": 4, "between_forms": ["B", "C"], "atoms_that_move_A": [["Cu", 2.48]], "Cu_at_the_top": {"height_A": -0.83, "neighbours_A": {"N": [1.93, 2.58], "Cu": [2.25, 2.44, 2.62, 2.67], "Ag": [2.44]}, "next_atom_beyond_those_A": 3.0, "Voronoi_volume_A3": 13.5, "Bader_charge_e": 0.4}, "top_over_its_two_ends_eV": {"r²SCAN": [0.55, 0.51]}, "top_over_the_lowest_form_eV": {"r²SCAN": 0.9}}], "lowest_route_along_[-101]": {"hops_in_a_repeat": 16, "repeat_A": {"[-101]": 2.53, "[1-21]": 4.38}, "highest_hop": 4, "migration_barrier_eV": {"r²SCAN": 0.9, "PBEsol": 0.99, "RPBE": 0.69}}, "lowest_route_along_[1-21]": {"hops_in_a_repeat": 16, "repeat_A": {"[-101]": 2.53, "[1-21]": 4.38}, "highest_hop": 4, "migration_barrier_eV": {"r²SCAN": 0.9, "PBEsol": 0.99, "RPBE": 0.69}}}, {"defect": "Ag as an interstitial, or on a site beside an interstitial Cu atom", "not_calculated": "The learned potential put this defect's forms, and any routes that it found, over 1 eV above another's."}], "result": {"in the perfect crystal": {"carried_in_r²SCAN_by": "Ag in place of Cu, with one Cu vacancy", "activation_energy_eV": {"r²SCAN": 1.8, "PBEsol": 1.92, "RPBE": 1.56}}, "along [-101]": {"carried_in_r²SCAN_by": "Ag in place of Cu, with one Cu vacancy", "activation_energy_eV": {"r²SCAN": 1.17, "PBEsol": 1.36, "RPBE": 0.81}}, "along [1-21]": {"carried_in_r²SCAN_by": "Ag in place of Cu, with one Cu vacancy", "activation_energy_eV": {"r²SCAN": 1.17, "PBEsol": 1.36, "RPBE": 0.81}}, "segregation_energy_eV_negative_if_bound": {"r²SCAN": -0.04, "PBEsol": -0.06, "RPBE": -0.08}, "easiest_top_over_the_lowest_state_in_the_perfect_crystal_eV": {"r²SCAN": 1.12, "PBEsol": 1.3, "RPBE": 0.73}, "easiest_direction_less_the_perfect_crystal_eV": {"r²SCAN": -0.63, "PBEsol": -0.56, "RPBE": -0.75}, "agreement": "The methods agree on the sign. In r²SCAN, PBEsol and RPBE the activation energy is lower along the interface. They span 0.19 eV, or 25% of the largest.", "with_the_segregation_energy_counted": {"about": "That difference plus the segregation energy is the change in the activation energy of the flux of Ag, while it's dilute and in equilibrium with the perfect crystal. A strongly bound one soon fills its sites, and then gains less.", "easiest_direction_less_the_perfect_crystal_eV": {"r²SCAN": -0.67, "PBEsol": -0.62, "RPBE": -0.83}, "agreement": "The methods agree on the sign. In r²SCAN, PBEsol and RPBE that flux has a lower activation energy along the interface. They span 0.21 eV, or 25% of the largest."}, "log10_rates": {"about": "The common logarithm of (kT/h) exp(−E/kT), per second, with that activation energy as E. The prefactor is assumed, and entropies and correlation are left out, so it may be off by a few powers of ten.", "at_100_C": {"easiest direction": {"r²SCAN": -2.9, "PBEsol": -5.5, "RPBE": 2.0, "spread": 7.5}, "perfect crystal": {"r²SCAN": -11.4, "PBEsol": -13.0, "RPBE": -8.2, "spread": 4.8}}, "at_400_C": {"easiest direction": {"r²SCAN": 4.4, "PBEsol": 3.0, "RPBE": 7.1, "spread": 4.1}, "perfect crystal": {"r²SCAN": -0.3, "PBEsol": -1.2, "RPBE": 1.5, "spread": 2.7}}}}, "structures": {"of": "Ag in place of Cu, with one Cu vacancy, at the interface, relaxed in r²SCAN", "cell_A": [[7.5849, 4.3791, 0.0], [-7.5849, 4.3791, 0.0], [0.0, 0.0, 23.9352]], "interface_at_z_A": 11.97, "symbols": "Ta Ta Ta N N N Ta Ta Ta N N N Ta Ta Ta N N N Cu Cu Cu Cu Cu Cu Cu Cu Cu Cu Cu Cu N N N Ta Ta Ta N N N Ta Ta Ta N N N N N N Ta Ta Ta N N N Ta Ta Ta N N N N N N Ta Ta Ta N N N Ta Ta Ta N N N Cu Cu Cu Cu Cu Cu Cu Cu Cu Cu Cu Cu Cu Cu Cu Cu Cu Cu Cu Cu Cu Cu Cu Cu Cu Cu Cu Cu Cu Cu Cu Cu Cu Cu Cu Cu Cu Cu Cu Cu Cu Cu Cu Cu Cu Cu Cu Cu Cu Cu Cu Cu Cu Cu Cu Cu Cu Cu Cu Cu Cu Cu Cu Cu Cu Cu Cu Cu Cu Cu Ag", "lowest_form_A": [[-1.68, 2.92, 19.83], [3.37, 0.01, 19.83], [0.84, 1.46, 19.83], [1.68, 2.92, 20.98], [1.68, 0.0, 21.09], [-0.84, 1.46, 21.1], [-4.21, 7.3, 19.83], [0.84, 4.39, 19.83], [-1.69, 5.84, 19.83], [-0.84, 7.3, 20.98], [-0.84, 4.38, 21.09], [-3.37, 5.84, 21.1], [0.85, 7.3, 19.83], [5.9, 4.39, 19.83], [3.37, 5.84, 19.83], [4.21, 7.3, 20.98], [4.21, 4.38, 21.09], [1.68, 5.84, 21.1], [1.68, 2.92, 22.86], [2.97, 0.68, 22.65], [0.45, 0.78, 22.65], [-0.9, 2.92, 22.65], [-0.84, 7.3, 22.86], [0.45, 5.06, 22.65], [-2.08, 5.16, 22.65], [-3.43, 7.3, 22.65], [4.21, 7.3, 22.86], [5.5, 5.06, 22.65], [2.98, 5.16, 22.65], [1.63, 7.3, 22.65], [1.68, 2.92, 12.86], [1.71, -0.01, 12.76], [-0.87, 1.49, 12.78], [-1.68, 2.93, 14.03], [3.37, 0.01, 14.02], [0.83, 1.45, 13.97], [1.68, 2.93, 15.5], [1.68, 0.01, 15.5], [-0.84, 1.46, 15.51], [3.37, 2.92, 16.92], [3.37, 0.0, 16.92], [0.84, 1.46, 16.92], [1.68, 2.92, 18.34], [1.68, 0.0, 18.34], [-0.84, 1.46, 18.34], [-0.85, 7.31, 12.86], [-0.85, 4.39, 12.77], [-3.37, 5.84, 12.77], [-4.21, 7.31, 14.02], [0.84, 4.39, 14.02], [-1.69, 5.85, 14.02], [-0.84, 7.31, 15.51], [-0.84, 4.39, 15.51], [-3.37, 5.85, 15.51], [0.84, 7.3, 16.92], [0.84, 4.38, 16.92], [-1.69, 5.84, 16.92], [-0.84, 7.3, 18.34], [-0.84, 4.38, 18.34], [-3.37, 5.84, 18.34], [4.21, 7.3, 12.88], [4.2, 4.38, 12.76], [1.68, 5.84, 12.76], [0.85, 7.31, 14.0], [5.9, 4.39, 14.02], [3.37, 5.84, 14.02], [4.21, 7.3, 15.52], [4.21, 4.38, 15.51], [1.68, 5.84, 15.5], [5.9, 7.3, 16.93], [5.9, 4.38, 16.92], [3.37, 5.84, 16.93], [4.21, 7.3, 18.34], [4.21, 4.38, 18.34], [1.68, 5.84, 18.34], [2.96, 2.16, 0.84], [4.23, 0.01, 0.84], [1.69, -0.01, 0.77], [0.4, 2.19, 0.84], [-0.84, 1.45, 2.9], [-2.1, 3.64, 2.88], [0.42, 3.64, 2.88], [1.68, 1.44, 2.88], [0.43, 0.71, 4.95], [-0.84, 2.9, 4.95], [1.7, 2.9, 4.94], [2.96, 0.71, 4.96], [1.7, -0.02, 7.0], [0.45, 2.17, 7.0], [2.98, 2.18, 7.01], [4.22, -0.02, 7.03], [0.43, 3.67, 9.07], [1.78, 1.41, 9.04], [-2.1, 3.67, 9.09], [1.61, 2.82, 10.99], [2.89, 0.66, 11.22], [-0.91, 2.9, 11.31], [0.43, 6.54, 0.84], [1.7, 4.39, 0.84], [-0.84, 4.37, 0.77], [-2.13, 6.57, 0.84], [-3.37, 5.83, 2.9], [-4.62, 8.02, 2.88], [-2.11, 8.02, 2.88], [-0.84, 5.82, 2.88], [-2.1, 5.09, 4.95], [-3.36, 7.29, 4.95], [-0.84, 7.27, 4.94], [0.43, 5.08, 4.95], [-0.84, 4.35, 7.0], [-2.1, 6.54, 7.02], [0.44, 6.52, 7.0], [1.7, 4.37, 7.02], [-2.16, 7.96, 9.08], [-0.83, 5.8, 9.08], [-3.37, 5.8, 9.15], [-4.64, 8.02, 9.09], [-0.85, 7.3, 10.99], [0.45, 5.05, 11.2], [-2.1, 5.15, 11.22], [-3.47, 7.27, 11.21], [5.48, 6.54, 0.84], [6.76, 4.39, 0.84], [4.21, 4.37, 0.77], [2.93, 6.57, 0.84], [1.69, 5.83, 2.9], [0.43, 8.02, 2.88], [2.95, 8.02, 2.88], [4.21, 5.82, 2.88], [2.96, 5.09, 4.95], [1.69, 7.28, 4.95], [4.22, 7.28, 4.95], [5.48, 5.09, 4.95], [4.22, 4.36, 7.01], [2.96, 6.54, 7.03], [5.48, 6.55, 7.01], [6.75, 4.34, 7.0], [2.94, 8.0, 9.08], [4.2, 5.79, 9.09], [1.7, 5.82, 9.15], [0.47, 7.94, 9.04], [4.2, 7.29, 11.0], [5.5, 5.04, 11.3], [2.95, 5.14, 11.21], [1.59, 7.34, 11.22], [-0.77, 1.4, 9.24]], "top_of_the_easiest_route_A": [[-1.68, 2.92, 19.83], [3.37, 0.01, 19.83], [0.84, 1.46, 19.83], [1.68, 2.92, 20.98], [1.68, 0.0, 21.09], [-0.84, 1.46, 21.1], [-4.21, 7.3, 19.83], [0.84, 4.39, 19.83], [-1.69, 5.84, 19.83], [-0.84, 7.3, 20.98], [-0.84, 4.38, 21.09], [-3.37, 5.84, 21.1], [0.85, 7.3, 19.83], [5.9, 4.39, 19.83], [3.37, 5.84, 19.83], [4.21, 7.3, 20.98], [4.21, 4.38, 21.09], [1.68, 5.84, 21.1], [1.68, 2.92, 22.86], [2.97, 0.68, 22.65], [0.45, 0.78, 22.65], [-0.9, 2.92, 22.65], [-0.84, 7.3, 22.86], [0.45, 5.06, 22.65], [-2.08, 5.16, 22.65], [-3.43, 7.3, 22.65], [4.21, 7.3, 22.86], [5.5, 5.06, 22.65], [2.98, 5.16, 22.65], [1.63, 7.3, 22.65], [1.71, 2.93, 12.86], [1.66, 0.0, 12.81], [-0.84, 1.47, 12.77], [-1.68, 2.94, 14.0], [3.37, 0.02, 14.02], [0.84, 1.47, 14.02], [1.68, 2.92, 15.52], [1.68, 0.01, 15.51], [-0.84, 1.47, 15.51], [3.37, 2.93, 16.92], [3.37, 0.01, 16.93], [0.84, 1.47, 16.93], [1.69, 2.92, 18.34], [1.68, 0.0, 18.34], [-0.84, 1.46, 18.34], [-0.86, 7.31, 12.85], [-0.81, 4.38, 12.78], [-3.37, 5.88, 12.82], [-4.2, 7.32, 14.0], [0.84, 4.39, 14.02], [-1.68, 5.83, 14.0], [-0.85, 7.31, 15.51], [-0.84, 4.39, 15.51], [-3.37, 5.85, 15.51], [0.84, 7.3, 16.93], [0.84, 4.38, 16.93], [-1.69, 5.85, 16.92], [-0.84, 7.3, 18.34], [-0.84, 4.38, 18.34], [-3.37, 5.84, 18.34], [4.22, 7.32, 12.86], [4.22, 4.42, 12.78], [1.68, 5.84, 12.78], [0.84, 7.31, 14.02], [5.9, 4.4, 14.02], [3.37, 5.86, 14.02], [4.21, 7.31, 15.51], [4.21, 4.39, 15.51], [1.68, 5.85, 15.51], [5.9, 7.31, 16.92], [5.9, 4.39, 16.92], [3.37, 5.85, 16.93], [4.21, 7.3, 18.34], [4.21, 4.38, 18.34], [1.68, 5.84, 18.35], [2.96, 2.15, 0.83], [4.23, 0.0, 0.84], [1.69, -0.01, 0.77], [0.4, 2.18, 0.84], [-0.84, 1.44, 2.9], [-2.1, 3.62, 2.87], [0.42, 3.63, 2.88], [1.68, 1.42, 2.87], [0.43, 0.69, 4.94], [-0.85, 2.89, 4.95], [1.68, 2.88, 4.93], [2.96, 0.69, 4.91], [1.71, -0.05, 6.95], [0.4, 2.14, 7.0], [2.95, 2.14, 6.94], [4.23, -0.07, 6.94], [0.38, 3.6, 9.09], [1.67, 1.44, 8.98], [-0.85, 1.4, 9.18], [-2.11, 3.61, 9.07], [1.7, 2.92, 10.98], [0.46, 0.82, 11.24], [-0.93, 2.95, 11.22], [0.43, 6.53, 0.84], [1.7, 4.38, 0.84], [-0.84, 4.37, 0.77], [-2.12, 6.56, 0.84], [-3.37, 5.81, 2.89], [-4.63, 8.0, 2.87], [-2.1, 8.01, 2.88], [-0.84, 5.81, 2.88], [-2.09, 5.07, 4.93], [-3.36, 7.26, 4.93], [-0.82, 7.26, 4.95], [0.43, 5.07, 4.96], [-0.84, 4.34, 7.02], [-2.07, 6.52, 6.98], [0.45, 6.51, 7.04], [1.69, 4.32, 7.02], [-2.09, 7.93, 9.11], [-0.85, 5.78, 9.14], [-3.35, 5.77, 8.92], [-4.6, 7.95, 9.05], [-0.55, 7.39, 10.99], [0.38, 5.03, 11.24], [-2.53, 6.33, 11.14], [5.48, 6.53, 0.83], [6.76, 4.38, 0.84], [4.22, 4.36, 0.77], [2.93, 6.56, 0.84], [1.69, 5.81, 2.9], [0.43, 8.0, 2.88], [2.95, 8.0, 2.87], [4.21, 5.8, 2.87], [2.96, 5.05, 4.94], [1.7, 7.25, 4.94], [4.22, 7.24, 4.92], [5.49, 5.07, 4.96], [4.24, 4.3, 7.0], [2.96, 6.47, 6.98], [5.49, 6.51, 7.02], [6.76, 4.34, 7.04], [2.97, 7.88, 8.96], [4.24, 5.71, 9.06], [1.7, 5.73, 9.16], [0.51, 8.01, 9.03], [4.26, 7.12, 10.98], [5.51, 4.91, 11.23], [3.05, 4.96, 11.2], [1.77, 7.13, 11.21], [3.02, 0.61, 11.01]]}, "run_times": ["search for forms and paths on the learned potential PET-MAD, 13 runs (107 to 147 atoms): 2 to 5,897 s each on 8 vCPUs (AMD EPYC, Intel Xeon).", "search for forms and paths on the learned potential PET-MAD, 2 runs (146 to 148 atoms): 1,117 to 5,950 s each on 16 vCPUs (AMD EPYC, Intel Xeon).", "r²SCAN relaxations of forms, paths and saddles in the DFT code, in which at least one calculation stopped for want of memory, 15 runs: 602 to 1,851 s each on 8 vCPUs (AMD EPYC, AMD EPYC 9755, Intel Xeon).", "r²SCAN relaxations of forms, paths and saddles in the DFT code, 15 runs (146 to 147 atoms): 351 to 1,385 s each on 16 vCPUs (AMD EPYC, AMD EPYC 9755, Intel Xeon).", "r²SCAN single point, with a search for lower electronic states, in the DFT code, 11 runs (108 to 147 atoms): 42 to 87 s each on one H100.", "PBEsol stresses of the perfect crystal, for its lattice, in the DFT code (1 atoms): 4 s on 16 vCPUs (AMD EPYC).", "PBEsol single point, with a search for lower electronic states, in the DFT code, 8 runs (107 to 147 atoms): 24 to 39 s each on one H100.", "RPBE stresses of the perfect crystal, for its lattice, in the DFT code (1 atoms): 5 s on 16 vCPUs (AMD EPYC).", "RPBE single point, with a search for lower electronic states, in the DFT code, 8 runs (107 to 147 atoms): 23 to 39 s each on one H100.", "r²SCAN relaxations of forms, paths and saddles in the DFT code, 18 runs (107 to 146 atoms): 128 to 5,088 s each on 8 vCPUs (AMD EPYC, AMD EPYC 9755, Intel Xeon).", "r²SCAN single point, with a search for lower electronic states, in the DFT code, 5 runs (107 to 147 atoms): 468 to 1,140 s each on 16 vCPUs (AMD EPYC, Intel Xeon).", "PBEsol single point, with a search for lower electronic states, in the DFT code (147 atoms): 477 s on 16 vCPUs (AMD EPYC).", "RPBE single point, with a search for lower electronic states, in the DFT code (147 atoms): 590 s on 16 vCPUs (AMD EPYC)."]}